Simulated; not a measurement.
{"series": "Thermal ALD from Ir(EtCp)(chd) and O3", "what_changes": "the film or its face", "about": "These values are gathered from the members' own records, and the series may have further members that aren't given here. A pair of members is compared in the methods that have both. The methods disagree on it if two put it in opposite orders, each by more than any stated margin, and it's otherwise too close to tell if one is within that margin. Signs are counted likewise. A percentage is null where the mean size is within the margin. Agreement between methods doesn't show that they're right.", "quantities": [{"quantity": "the lowest temperature at which the film grows, limited or not, in K", "methods_and_checks": ["Our own mean-field simulations of thermal ALD on one face of the film, every 25 °C from 50 to 650 °C, with rate constants from plane-wave DFT: rev-vdW-DF2's structures and vibrations, and each functional's single points. Doses are 10 Pa of the precursor for 2 s and 100 Pa of each co-reactant for 10 s. optB88-vdW is close kin to rev-vdW-DF2, and RPBE has no dispersion, which can give a molecule a false barrier to landing. The model has only the film's own surface and buries free carbon only where a quantity says so, so it can miss the decomposition that ends a real window. It assumes that by-products never return, so that an uphill cycle can run, that a dose of Si or B limits itself, and that just one layer of a compound film can react in a cycle, and mixes freely. It also assumes that H and a co-reactant's own species don't crowd the precursor's, though in DFT's layers they do. Many windows rest on that, so a note gives rev-vdW-DF2's value with shared crowding where it differs. Each cycle has its own list of steps, whose choice can change a carbon-bearing precursor's growth hundreds of times, and decide whether there is any. A full layer can jam, since a step's products need their whole size in it, which can give a false lack of growth. Growth can be very sensitive to those sizes: making one residue 7% smaller cut one cycle's a hundredfold, and giving fragments that differ only in H their own sizes, in place of one, moved some onsets by over 200 K, in several functionals alike. Growth counts as the film's where it's near its composition, the precursor doesn't go on depositing with its residues, and no one foreign solid stays favoured, with over one atom a nm² of its foreign elements on the face, through all the doses (in unlimited growth, the precursor's) of the last cycle, or of most of the last ones where they swing. One usually is after some dose, so a real film may be impure. Growth doesn't count as self-limited where a longer dose of the precursor, or of a co-reactant with Al or Zn, was found to raise the deposit steeply, to several layers. All four functionals put every checked deposition from a halide, a carbonyl or RuO4 too far uphill, by about half of its enthalpy's mean size, so a lack of growth, or etching, may be false even where they agree. This model missed our pass mark against published processes (70% of each outcome right, and temperatures within 50 K, better than guessing their median and 75% in order). So did an earlier version, whose cases guided its changes. It ran at its own doses, on flat faces, and is fitted to no case, but wasn't built blind to any. Growth counted, self-limited or not, at any temperature that the paper tried, unless one foreign solid stayed favoured. The figures are rev-vdW-DF2's. Its new cases are too few for a pass. Of 6 processes that grew the metal, it grew it in 3, but all of those are just old cases with one more dose. In 6 that grew an oxide or a nitride, it grew no metal, but nothing else either. For 7 precursors, its temperatures of decomposition were a mean 219 K from the published ones (42% of the absolute temperature; +162 K with its sign), or 120 K (23%; +40 K) if their carbon can become graphite, against 85 K for guessing their median. Many of the published ones are only upper bounds, and one is disputed. On the old cases, which are no test of the changes, it grew the metal in 19 of the 24 that did (RPBE in 4, and rev-vdW-DF2 in 2 if every adsorbate crowds every other), and wrongly in 3 of the 11 that didn't. It was off by 78 K (16%; +58 K) in 18 lowest reported temperatures of growth, against 47 K for guessing, and by 267 K (50%; +255 K) in 8 of decomposition, or 126 K (24%; +37 K) with graphite, against 86 K. Temperatures outside 50 to 650 °C count as those ends, and without graphite 9 of the 15 precursors didn't decompose below 650 °C. Most of the processes that grew the metal burn the ligands of Ru, Rh or Ir, and none confirms the model's growth from a chloride, or of a silicide or an aluminide. The model also missed our pass mark on published processes for Co, Cu, Ni, Pt, W and four nitrides, with no silicide or aluminide among them. They were listed beforehand, but the model was then changed after runs on closely related cycles, and a few weren't calculated. In rev-vdW-DF2 it grew the metal in 13 of 15 that did (7 if every adsorbate crowds every other, and 4 in RPBE), though two of those were only a Cu precursor's own decomposition. The count stayed at 13 until more of nitrogen's steps were added, which made it 14, but that came after these results had been seen, so the gain is no test. It grew the metal in just 2 of 12 more that had been set aside as poorer tests. It grew a conducting nitride in 2 of 10 that did, and only from 450 °C. Of 28 that gave an oxide, another nitride or nothing, it wrongly grew the conductor in 11 (4 with that crowding), and nothing in 14. With O₂ or O₃ as the only co-reactant, all 12 processes of Co, Cu, Ni and W really gave oxides, but it gave the metal in 7. It was off by a mean 122 K (23% of the absolute temperature; +89 K with its sign) in 11 lowest reported temperatures of growth, most of all on the nitrides, against 79 K for guessing their median. In 11 temperatures of decomposition, many only bounds and none on Cu or Ni, it was off by 264 K (51%; +264 K), or 135 K (26%; +84 K) with graphite, against 66 K. Those figures count as 650 °C the 2 that didn't grow below that, and the 7 that didn't decompose (1 with graphite)."], "members": [{"member": "Ir(100)", "note": "None up to 923 K in RPBE. With shared crowding, none. The cycles already deposit from 348 K in rev-vdW-DF2 (solid IrO2) and 398 K in optB88-vdW (solid IrO2), and only the favouring of that solid keeps this from counting. How much of it would form wasn't calculated. At 225 °C rev-vdW-DF2 favours solid C after Ir(EtCp)(chd), by 0.38 eV an atom; and IrO2 after O3, by 0.49 eV an atom. The model keeps such atoms on top, for another dose to remove, so a real film may be less pure, or that solid. The precursor's carbon has no sink in the model's main runs, so any that stays shuts the face, and limits the growth by assumption. A lack of deposition by the precursor alone, or a window's upper end, is therefore no sign that it's stable. In the other limit, if its carbon can also become graphite with no barrier, which may be too easy, the precursor alone first goes on depositing at 300 °C in rev-vdW-DF2. Only bare C atoms and chains become graphite, so any other fragments can jam the face, and delay that by over 100 K. IrO2 or IrO3 leaves as fast as its vapour pressure in the model allows at 325 to 650 °C in rev-vdW-DF2; 500 to 650 °C in r²SCAN+rVV10; 350 to 650 °C in optB88-vdW. That rate is an upper bound, and the pressure can be several powers of ten off, so any etching, onset or end of growth there is unsure. Up to 400 °C the film is etched as IrO3 in only some functionals (400 °C in rev-vdW-DF2; 400 °C in optB88-vdW; 50 to 400 °C in RPBE), so that may be their error. At 50 °C that gas's vapour pressure is about 1e-21 Pa in rev-vdW-DF2, 1e-30 Pa in r²SCAN+rVV10, 1e-22 Pa in optB88-vdW and 1e2 Pa in RPBE.", "rev-vdW-DF2": 373.0, "r²SCAN+rVV10": 448.0, "optB88-vdW": 423.0}, {"member": "Ir(111)", "note": "None up to 923 K in RPBE. With shared crowding, none. At 350 °C rev-vdW-DF2 favours solid C after Ir(EtCp)(chd), by 0.67 eV an atom; and IrO2 after O3, by 0.95 eV an atom. The model keeps such atoms on top, for another dose to remove, so a real film may be less pure, or that solid. The precursor's carbon has no sink in the model's main runs, so any that stays shuts the face, and limits the growth by assumption. A lack of deposition by the precursor alone, or a window's upper end, is therefore no sign that it's stable. In the other limit, if its carbon can also become graphite with no barrier, which may be too easy, the precursor alone first goes on depositing at 350 °C in rev-vdW-DF2. Only bare C atoms and chains become graphite, so any other fragments can jam the face, and delay that by over 100 K. IrO2 or IrO3 leaves as fast as its vapour pressure in the model allows at 325 to 350 and 425 to 650 °C in rev-vdW-DF2; 500 to 650 °C in r²SCAN+rVV10; 325 to 650 °C in optB88-vdW. That rate is an upper bound, and the pressure can be several powers of ten off, so any etching, onset or end of growth there is unsure. Up to 400 °C the film is etched as IrO3 in only some functionals (400 °C in rev-vdW-DF2; 50 to 400 °C in RPBE), so that may be their error. At 50 °C that gas's vapour pressure is about 1e-21 Pa in rev-vdW-DF2, 1e-30 Pa in r²SCAN+rVV10, 1e-22 Pa in optB88-vdW and 1e2 Pa in RPBE. Near or below the simulated amounts of O*, DFT's layers rebuild the face or react, so their saturation is unsure, and a real face may go on reacting.", "rev-vdW-DF2": 573.0, "r²SCAN+rVV10": 573.0, "optB88-vdW": 573.0}, {"member": "Ir(211)", "note": "None up to 923 K in optB88-vdW and RPBE. With shared crowding, none. The cycles already deposit from 623 K in rev-vdW-DF2 (solid IrO2), 648 K in r²SCAN+rVV10 (solid IrO2) and 448 K in optB88-vdW (solid IrO2), and only the favouring of that solid keeps this from counting. How much of it would form wasn't calculated. In the model all sites are alike, and each fragment and top has the best place that was found, so on this face every site can act as the step's edge, and the terraces have no paths of their own. As the precursor lands, a ligand already lets go of much of its hold on the metal, so its binding includes that, and its first barriers aren't those of the whole molecule. Whether a search finds such a form is partly chance, and can make similar precursors' binding differ by over 2 eV. The precursor's carbon has no sink in the model's main runs, so any that stays shuts the face, and limits the growth by assumption. A lack of deposition by the precursor alone, or a window's upper end, is therefore no sign that it's stable. In the other limit, if its carbon can also become graphite with no barrier, which may be too easy, the precursor alone first goes on depositing at 50 °C in rev-vdW-DF2. Only bare C atoms and chains become graphite, so any other fragments can jam the face, and delay that by over 100 K. IrO2 or IrO3 leaves as fast as its vapour pressure in the model allows at 325 and 400 to 650 °C in rev-vdW-DF2; 500 to 650 °C in r²SCAN+rVV10; 325 to 650 °C in optB88-vdW; 75 °C in RPBE. That rate is an upper bound, and the pressure can be several powers of ten off, so any etching, onset or end of growth there is unsure. At 200 °C in optB88-vdW the cycles don't settle, but swing, and their mean is given. Such swings need the model's uniform layer, and may not be real. Up to 400 °C the film is etched as IrO3 in only some functionals (400 °C in rev-vdW-DF2; 400 °C in optB88-vdW; 50 to 400 °C in RPBE), so that may be their error. At 50 °C that gas's vapour pressure is about 1e-21 Pa in rev-vdW-DF2, 1e-30 Pa in r²SCAN+rVV10, 1e-22 Pa in optB88-vdW and 1e2 Pa in RPBE. In rev-vdW-DF2 at 50 to 100 and 175 to 475 °C the cycles leave over 1.5 units of adsorbed oxide on each nm². It's crowded by its footprint, a rough rule on which the growth can depend strongly. Near or below the simulated amounts of O*, DFT's layers rebuild the face or react, so their saturation is unsure, and a real face may go on reacting.", "r²SCAN+rVV10": 673.0}]}, {"quantity": "the lowest temperature at which one dose of the precursor by itself leaves a C atom a nm² in broken ligands, in K", "methods_and_checks": ["Our own mean-field simulations of thermal ALD on one face of the film, every 25 °C from 50 to 650 °C, with rate constants from plane-wave DFT: rev-vdW-DF2's structures and vibrations, and each functional's single points. Doses are 10 Pa of the precursor for 2 s and 100 Pa of each co-reactant for 10 s. optB88-vdW is close kin to rev-vdW-DF2, and RPBE has no dispersion, which can give a molecule a false barrier to landing. The model has only the film's own surface and buries free carbon only where a quantity says so, so it can miss the decomposition that ends a real window. It assumes that by-products never return, so that an uphill cycle can run, that a dose of Si or B limits itself, and that just one layer of a compound film can react in a cycle, and mixes freely. It also assumes that H and a co-reactant's own species don't crowd the precursor's, though in DFT's layers they do. Many windows rest on that, so a note gives rev-vdW-DF2's value with shared crowding where it differs. Each cycle has its own list of steps, whose choice can change a carbon-bearing precursor's growth hundreds of times, and decide whether there is any. A full layer can jam, since a step's products need their whole size in it, which can give a false lack of growth. Growth can be very sensitive to those sizes: making one residue 7% smaller cut one cycle's a hundredfold, and giving fragments that differ only in H their own sizes, in place of one, moved some onsets by over 200 K, in several functionals alike. Growth counts as the film's where it's near its composition, the precursor doesn't go on depositing with its residues, and no one foreign solid stays favoured, with over one atom a nm² of its foreign elements on the face, through all the doses (in unlimited growth, the precursor's) of the last cycle, or of most of the last ones where they swing. One usually is after some dose, so a real film may be impure. Growth doesn't count as self-limited where a longer dose of the precursor, or of a co-reactant with Al or Zn, was found to raise the deposit steeply, to several layers. All four functionals put every checked deposition from a halide, a carbonyl or RuO4 too far uphill, by about half of its enthalpy's mean size, so a lack of growth, or etching, may be false even where they agree. This model missed our pass mark against published processes (70% of each outcome right, and temperatures within 50 K, better than guessing their median and 75% in order). So did an earlier version, whose cases guided its changes. It ran at its own doses, on flat faces, and is fitted to no case, but wasn't built blind to any. Growth counted, self-limited or not, at any temperature that the paper tried, unless one foreign solid stayed favoured. The figures are rev-vdW-DF2's. Its new cases are too few for a pass. Of 6 processes that grew the metal, it grew it in 3, but all of those are just old cases with one more dose. In 6 that grew an oxide or a nitride, it grew no metal, but nothing else either. For 7 precursors, its temperatures of decomposition were a mean 219 K from the published ones (42% of the absolute temperature; +162 K with its sign), or 120 K (23%; +40 K) if their carbon can become graphite, against 85 K for guessing their median. Many of the published ones are only upper bounds, and one is disputed. On the old cases, which are no test of the changes, it grew the metal in 19 of the 24 that did (RPBE in 4, and rev-vdW-DF2 in 2 if every adsorbate crowds every other), and wrongly in 3 of the 11 that didn't. It was off by 78 K (16%; +58 K) in 18 lowest reported temperatures of growth, against 47 K for guessing, and by 267 K (50%; +255 K) in 8 of decomposition, or 126 K (24%; +37 K) with graphite, against 86 K. Temperatures outside 50 to 650 °C count as those ends, and without graphite 9 of the 15 precursors didn't decompose below 650 °C. Most of the processes that grew the metal burn the ligands of Ru, Rh or Ir, and none confirms the model's growth from a chloride, or of a silicide or an aluminide. The model also missed our pass mark on published processes for Co, Cu, Ni, Pt, W and four nitrides, with no silicide or aluminide among them. They were listed beforehand, but the model was then changed after runs on closely related cycles, and a few weren't calculated. In rev-vdW-DF2 it grew the metal in 13 of 15 that did (7 if every adsorbate crowds every other, and 4 in RPBE), though two of those were only a Cu precursor's own decomposition. The count stayed at 13 until more of nitrogen's steps were added, which made it 14, but that came after these results had been seen, so the gain is no test. It grew the metal in just 2 of 12 more that had been set aside as poorer tests. It grew a conducting nitride in 2 of 10 that did, and only from 450 °C. Of 28 that gave an oxide, another nitride or nothing, it wrongly grew the conductor in 11 (4 with that crowding), and nothing in 14. With O₂ or O₃ as the only co-reactant, all 12 processes of Co, Cu, Ni and W really gave oxides, but it gave the metal in 7. It was off by a mean 122 K (23% of the absolute temperature; +89 K with its sign) in 11 lowest reported temperatures of growth, most of all on the nitrides, against 79 K for guessing their median. In 11 temperatures of decomposition, many only bounds and none on Cu or Ni, it was off by 264 K (51%; +264 K), or 135 K (26%; +84 K) with graphite, against 66 K. Those figures count as 650 °C the 2 that didn't grow below that, and the 7 that didn't decompose (1 with graphite)."], "members": [{"member": "Ir(100)", "note": "None up to 923 K in RPBE. Perhaps lower in rev-vdW-DF2, r²SCAN+rVV10 and optB88-vdW. The precursor's carbon has no sink in the model's main runs, so any that stays shuts the face, and limits the growth by assumption. A lack of deposition by the precursor alone, or a window's upper end, is therefore no sign that it's stable. In the other limit, if its carbon can also become graphite with no barrier, which may be too easy, the precursor alone first goes on depositing at 300 °C in rev-vdW-DF2. Only bare C atoms and chains become graphite, so any other fragments can jam the face, and delay that by over 100 K.", "rev-vdW-DF2": 323.0, "r²SCAN+rVV10": 323.0, "optB88-vdW": 323.0}, {"member": "Ir(111)", "note": "None up to 923 K in RPBE. Perhaps lower in rev-vdW-DF2, r²SCAN+rVV10 and optB88-vdW. The precursor's carbon has no sink in the model's main runs, so any that stays shuts the face, and limits the growth by assumption. A lack of deposition by the precursor alone, or a window's upper end, is therefore no sign that it's stable. In the other limit, if its carbon can also become graphite with no barrier, which may be too easy, the precursor alone first goes on depositing at 350 °C in rev-vdW-DF2. Only bare C atoms and chains become graphite, so any other fragments can jam the face, and delay that by over 100 K.", "rev-vdW-DF2": 323.0, "r²SCAN+rVV10": 323.0, "optB88-vdW": 323.0}, {"member": "Ir(211)", "note": "Perhaps lower in rev-vdW-DF2, r²SCAN+rVV10, optB88-vdW and RPBE. In the model all sites are alike, and each fragment and top has the best place that was found, so on this face every site can act as the step's edge, and the terraces have no paths of their own. As the precursor lands, a ligand already lets go of much of its hold on the metal, so its binding includes that, and its first barriers aren't those of the whole molecule. Whether a search finds such a form is partly chance, and can make similar precursors' binding differ by over 2 eV. The precursor's carbon has no sink in the model's main runs, so any that stays shuts the face, and limits the growth by assumption. A lack of deposition by the precursor alone, or a window's upper end, is therefore no sign that it's stable. In the other limit, if its carbon can also become graphite with no barrier, which may be too easy, the precursor alone first goes on depositing at 50 °C in rev-vdW-DF2. Only bare C atoms and chains become graphite, so any other fragments can jam the face, and delay that by over 100 K.", "rev-vdW-DF2": 323.0, "r²SCAN+rVV10": 323.0, "optB88-vdW": 323.0, "RPBE": 323.0}], "agreement": {"margin": 25.0, "all methods but RPBE": {"on_each_member's_sign": {"agree": 3, "disagree": 0}, "on_each_pair's_order": {"agree": 0, "disagree": 0, "too_close_to_tell": 3}}, "all methods": {"on_each_member's_sign": {"agree": 3, "disagree": 0}, "on_each_pair's_order": {"agree": 0, "disagree": 0, "too_close_to_tell": 3}}, "r²SCAN+rVV10 against rev-vdW-DF2": {"on_each_member's_sign": {"agree": 3, "disagree": 0}, "on_each_pair's_order": {"agree": 0, "disagree": 0, "too_close_to_tell": 3}, "mean_difference": 0.0, "mean_absolute_difference_as_percent_of_the_mean_size": 0.0, "mean_absolute_difference_in_changes_between_members_as_percent_of_their_mean_size": null}, "optB88-vdW against rev-vdW-DF2": {"on_each_member's_sign": {"agree": 3, "disagree": 0}, "on_each_pair's_order": {"agree": 0, "disagree": 0, "too_close_to_tell": 3}, "mean_difference": 0.0, "mean_absolute_difference_as_percent_of_the_mean_size": 0.0, "mean_absolute_difference_in_changes_between_members_as_percent_of_their_mean_size": null}}}, {"quantity": "the lowest temperature at which the precursor by itself goes on depositing if its carbon can also become graphite with no barrier, in K", "methods_and_checks": ["Our own mean-field simulations of thermal ALD on one face of the film, every 25 °C from 50 to 650 °C, with rate constants from plane-wave DFT: rev-vdW-DF2's structures and vibrations, and each functional's single points. Doses are 10 Pa of the precursor for 2 s and 100 Pa of each co-reactant for 10 s. optB88-vdW is close kin to rev-vdW-DF2, and RPBE has no dispersion, which can give a molecule a false barrier to landing. The model has only the film's own surface and buries free carbon only where a quantity says so, so it can miss the decomposition that ends a real window. It assumes that by-products never return, so that an uphill cycle can run, that a dose of Si or B limits itself, and that just one layer of a compound film can react in a cycle, and mixes freely. It also assumes that H and a co-reactant's own species don't crowd the precursor's, though in DFT's layers they do. Many windows rest on that, so a note gives rev-vdW-DF2's value with shared crowding where it differs. Each cycle has its own list of steps, whose choice can change a carbon-bearing precursor's growth hundreds of times, and decide whether there is any. A full layer can jam, since a step's products need their whole size in it, which can give a false lack of growth. Growth can be very sensitive to those sizes: making one residue 7% smaller cut one cycle's a hundredfold, and giving fragments that differ only in H their own sizes, in place of one, moved some onsets by over 200 K, in several functionals alike. Growth counts as the film's where it's near its composition, the precursor doesn't go on depositing with its residues, and no one foreign solid stays favoured, with over one atom a nm² of its foreign elements on the face, through all the doses (in unlimited growth, the precursor's) of the last cycle, or of most of the last ones where they swing. One usually is after some dose, so a real film may be impure. Growth doesn't count as self-limited where a longer dose of the precursor, or of a co-reactant with Al or Zn, was found to raise the deposit steeply, to several layers. All four functionals put every checked deposition from a halide, a carbonyl or RuO4 too far uphill, by about half of its enthalpy's mean size, so a lack of growth, or etching, may be false even where they agree. This model missed our pass mark against published processes (70% of each outcome right, and temperatures within 50 K, better than guessing their median and 75% in order). So did an earlier version, whose cases guided its changes. It ran at its own doses, on flat faces, and is fitted to no case, but wasn't built blind to any. Growth counted, self-limited or not, at any temperature that the paper tried, unless one foreign solid stayed favoured. The figures are rev-vdW-DF2's. Its new cases are too few for a pass. Of 6 processes that grew the metal, it grew it in 3, but all of those are just old cases with one more dose. In 6 that grew an oxide or a nitride, it grew no metal, but nothing else either. For 7 precursors, its temperatures of decomposition were a mean 219 K from the published ones (42% of the absolute temperature; +162 K with its sign), or 120 K (23%; +40 K) if their carbon can become graphite, against 85 K for guessing their median. Many of the published ones are only upper bounds, and one is disputed. On the old cases, which are no test of the changes, it grew the metal in 19 of the 24 that did (RPBE in 4, and rev-vdW-DF2 in 2 if every adsorbate crowds every other), and wrongly in 3 of the 11 that didn't. It was off by 78 K (16%; +58 K) in 18 lowest reported temperatures of growth, against 47 K for guessing, and by 267 K (50%; +255 K) in 8 of decomposition, or 126 K (24%; +37 K) with graphite, against 86 K. Temperatures outside 50 to 650 °C count as those ends, and without graphite 9 of the 15 precursors didn't decompose below 650 °C. Most of the processes that grew the metal burn the ligands of Ru, Rh or Ir, and none confirms the model's growth from a chloride, or of a silicide or an aluminide. The model also missed our pass mark on published processes for Co, Cu, Ni, Pt, W and four nitrides, with no silicide or aluminide among them. They were listed beforehand, but the model was then changed after runs on closely related cycles, and a few weren't calculated. In rev-vdW-DF2 it grew the metal in 13 of 15 that did (7 if every adsorbate crowds every other, and 4 in RPBE), though two of those were only a Cu precursor's own decomposition. The count stayed at 13 until more of nitrogen's steps were added, which made it 14, but that came after these results had been seen, so the gain is no test. It grew the metal in just 2 of 12 more that had been set aside as poorer tests. It grew a conducting nitride in 2 of 10 that did, and only from 450 °C. Of 28 that gave an oxide, another nitride or nothing, it wrongly grew the conductor in 11 (4 with that crowding), and nothing in 14. With O₂ or O₃ as the only co-reactant, all 12 processes of Co, Cu, Ni and W really gave oxides, but it gave the metal in 7. It was off by a mean 122 K (23% of the absolute temperature; +89 K with its sign) in 11 lowest reported temperatures of growth, most of all on the nitrides, against 79 K for guessing their median. In 11 temperatures of decomposition, many only bounds and none on Cu or Ni, it was off by 264 K (51%; +264 K), or 135 K (26%; +84 K) with graphite, against 66 K. Those figures count as 650 °C the 2 that didn't grow below that, and the 7 that didn't decompose (1 with graphite)."], "members": [{"member": "Ir(100)", "note": "No temperature can be given in RPBE. The precursor's carbon has no sink in the model's main runs, so any that stays shuts the face, and limits the growth by assumption. A lack of deposition by the precursor alone, or a window's upper end, is therefore no sign that it's stable. In the other limit, if its carbon can also become graphite with no barrier, which may be too easy, the precursor alone first goes on depositing at 300 °C in rev-vdW-DF2. Only bare C atoms and chains become graphite, so any other fragments can jam the face, and delay that by over 100 K.", "rev-vdW-DF2": 573.0, "r²SCAN+rVV10": 623.0, "optB88-vdW": 573.0}, {"member": "Ir(111)", "note": "No temperature can be given in RPBE. The precursor's carbon has no sink in the model's main runs, so any that stays shuts the face, and limits the growth by assumption. A lack of deposition by the precursor alone, or a window's upper end, is therefore no sign that it's stable. In the other limit, if its carbon can also become graphite with no barrier, which may be too easy, the precursor alone first goes on depositing at 350 °C in rev-vdW-DF2. Only bare C atoms and chains become graphite, so any other fragments can jam the face, and delay that by over 100 K.", "rev-vdW-DF2": 623.0, "r²SCAN+rVV10": 673.0, "optB88-vdW": 623.0}, {"member": "Ir(211)", "note": "Perhaps lower in rev-vdW-DF2 and optB88-vdW. In the model all sites are alike, and each fragment and top has the best place that was found, so on this face every site can act as the step's edge, and the terraces have no paths of their own. As the precursor lands, a ligand already lets go of much of its hold on the metal, so its binding includes that, and its first barriers aren't those of the whole molecule. Whether a search finds such a form is partly chance, and can make similar precursors' binding differ by over 2 eV. The precursor's carbon has no sink in the model's main runs, so any that stays shuts the face, and limits the growth by assumption. A lack of deposition by the precursor alone, or a window's upper end, is therefore no sign that it's stable. In the other limit, if its carbon can also become graphite with no barrier, which may be too easy, the precursor alone first goes on depositing at 50 °C in rev-vdW-DF2. Only bare C atoms and chains become graphite, so any other fragments can jam the face, and delay that by over 100 K.", "rev-vdW-DF2": 323.0, "r²SCAN+rVV10": 748.0, "optB88-vdW": 323.0, "RPBE": 398.0}], "agreement": {"margin": 25.0, "all methods but RPBE": {"on_each_member's_sign": {"agree": 3, "disagree": 0}, "on_each_pair's_order": {"agree": 1, "disagree": 2}}, "all methods": {"on_each_member's_sign": {"agree": 3, "disagree": 0}, "on_each_pair's_order": {"agree": 1, "disagree": 2}}, "r²SCAN+rVV10 against rev-vdW-DF2": {"on_each_member's_sign": {"agree": 3, "disagree": 0}, "on_each_pair's_order": {"agree": 1, "disagree": 2}, "mean_difference": 175.0, "mean_absolute_difference_as_percent_of_the_mean_size": 34.6, "mean_absolute_difference_in_changes_between_members_as_percent_of_their_mean_size": 125.0}, "optB88-vdW against rev-vdW-DF2": {"on_each_member's_sign": {"agree": 3, "disagree": 0}, "on_each_pair's_order": {"agree": 3, "disagree": 0}, "mean_difference": 0.0, "mean_absolute_difference_as_percent_of_the_mean_size": 0.0, "mean_absolute_difference_in_changes_between_members_as_percent_of_their_mean_size": 0.0}}}, {"quantity": "the width of the film's window of self-limited growth up to 400 °C, in K (25 for each temperature in it)", "methods_and_checks": ["Our own mean-field simulations of thermal ALD on one face of the film, every 25 °C from 50 to 650 °C, with rate constants from plane-wave DFT: rev-vdW-DF2's structures and vibrations, and each functional's single points. Doses are 10 Pa of the precursor for 2 s and 100 Pa of each co-reactant for 10 s. optB88-vdW is close kin to rev-vdW-DF2, and RPBE has no dispersion, which can give a molecule a false barrier to landing. The model has only the film's own surface and buries free carbon only where a quantity says so, so it can miss the decomposition that ends a real window. It assumes that by-products never return, so that an uphill cycle can run, that a dose of Si or B limits itself, and that just one layer of a compound film can react in a cycle, and mixes freely. It also assumes that H and a co-reactant's own species don't crowd the precursor's, though in DFT's layers they do. Many windows rest on that, so a note gives rev-vdW-DF2's value with shared crowding where it differs. Each cycle has its own list of steps, whose choice can change a carbon-bearing precursor's growth hundreds of times, and decide whether there is any. A full layer can jam, since a step's products need their whole size in it, which can give a false lack of growth. Growth can be very sensitive to those sizes: making one residue 7% smaller cut one cycle's a hundredfold, and giving fragments that differ only in H their own sizes, in place of one, moved some onsets by over 200 K, in several functionals alike. Growth counts as the film's where it's near its composition, the precursor doesn't go on depositing with its residues, and no one foreign solid stays favoured, with over one atom a nm² of its foreign elements on the face, through all the doses (in unlimited growth, the precursor's) of the last cycle, or of most of the last ones where they swing. One usually is after some dose, so a real film may be impure. Growth doesn't count as self-limited where a longer dose of the precursor, or of a co-reactant with Al or Zn, was found to raise the deposit steeply, to several layers. All four functionals put every checked deposition from a halide, a carbonyl or RuO4 too far uphill, by about half of its enthalpy's mean size, so a lack of growth, or etching, may be false even where they agree. This model missed our pass mark against published processes (70% of each outcome right, and temperatures within 50 K, better than guessing their median and 75% in order). So did an earlier version, whose cases guided its changes. It ran at its own doses, on flat faces, and is fitted to no case, but wasn't built blind to any. Growth counted, self-limited or not, at any temperature that the paper tried, unless one foreign solid stayed favoured. The figures are rev-vdW-DF2's. Its new cases are too few for a pass. Of 6 processes that grew the metal, it grew it in 3, but all of those are just old cases with one more dose. In 6 that grew an oxide or a nitride, it grew no metal, but nothing else either. For 7 precursors, its temperatures of decomposition were a mean 219 K from the published ones (42% of the absolute temperature; +162 K with its sign), or 120 K (23%; +40 K) if their carbon can become graphite, against 85 K for guessing their median. Many of the published ones are only upper bounds, and one is disputed. On the old cases, which are no test of the changes, it grew the metal in 19 of the 24 that did (RPBE in 4, and rev-vdW-DF2 in 2 if every adsorbate crowds every other), and wrongly in 3 of the 11 that didn't. It was off by 78 K (16%; +58 K) in 18 lowest reported temperatures of growth, against 47 K for guessing, and by 267 K (50%; +255 K) in 8 of decomposition, or 126 K (24%; +37 K) with graphite, against 86 K. Temperatures outside 50 to 650 °C count as those ends, and without graphite 9 of the 15 precursors didn't decompose below 650 °C. Most of the processes that grew the metal burn the ligands of Ru, Rh or Ir, and none confirms the model's growth from a chloride, or of a silicide or an aluminide. The model also missed our pass mark on published processes for Co, Cu, Ni, Pt, W and four nitrides, with no silicide or aluminide among them. They were listed beforehand, but the model was then changed after runs on closely related cycles, and a few weren't calculated. In rev-vdW-DF2 it grew the metal in 13 of 15 that did (7 if every adsorbate crowds every other, and 4 in RPBE), though two of those were only a Cu precursor's own decomposition. The count stayed at 13 until more of nitrogen's steps were added, which made it 14, but that came after these results had been seen, so the gain is no test. It grew the metal in just 2 of 12 more that had been set aside as poorer tests. It grew a conducting nitride in 2 of 10 that did, and only from 450 °C. Of 28 that gave an oxide, another nitride or nothing, it wrongly grew the conductor in 11 (4 with that crowding), and nothing in 14. With O₂ or O₃ as the only co-reactant, all 12 processes of Co, Cu, Ni and W really gave oxides, but it gave the metal in 7. It was off by a mean 122 K (23% of the absolute temperature; +89 K with its sign) in 11 lowest reported temperatures of growth, most of all on the nitrides, against 79 K for guessing their median. In 11 temperatures of decomposition, many only bounds and none on Cu or Ni, it was off by 264 K (51%; +264 K), or 135 K (26%; +84 K) with graphite, against 66 K. Those figures count as 650 °C the 2 that didn't grow below that, and the 7 that didn't decompose (1 with graphite)."], "members": [{"member": "Ir(100)", "note": "With shared crowding, 0 K. The precursor's own deposition leaves 225 K of rev-vdW-DF2's window if its carbon can also become graphite with no barrier. At 225 °C rev-vdW-DF2 favours solid C after Ir(EtCp)(chd), by 0.38 eV an atom; and IrO2 after O3, by 0.49 eV an atom. The model keeps such atoms on top, for another dose to remove, so a real film may be less pure, or that solid. The precursor's carbon has no sink in the model's main runs, so any that stays shuts the face, and limits the growth by assumption. A lack of deposition by the precursor alone, or a window's upper end, is therefore no sign that it's stable. In the other limit, if its carbon can also become graphite with no barrier, which may be too easy, the precursor alone first goes on depositing at 300 °C in rev-vdW-DF2. Only bare C atoms and chains become graphite, so any other fragments can jam the face, and delay that by over 100 K. IrO2 or IrO3 leaves as fast as its vapour pressure in the model allows at 325 to 650 °C in rev-vdW-DF2; 500 to 650 °C in r²SCAN+rVV10; 350 to 650 °C in optB88-vdW. That rate is an upper bound, and the pressure can be several powers of ten off, so any etching, onset or end of growth there is unsure. Up to 400 °C the film is etched as IrO3 in only some functionals (400 °C in rev-vdW-DF2; 400 °C in optB88-vdW; 50 to 400 °C in RPBE), so that may be their error. At 50 °C that gas's vapour pressure is about 1e-21 Pa in rev-vdW-DF2, 1e-30 Pa in r²SCAN+rVV10, 1e-22 Pa in optB88-vdW and 1e2 Pa in RPBE.", "rev-vdW-DF2": 275.0, "r²SCAN+rVV10": 250.0, "optB88-vdW": 250.0, "RPBE": 0.0}, {"member": "Ir(111)", "note": "With shared crowding, 0 K. The precursor's own deposition leaves 50 K of rev-vdW-DF2's window if its carbon can also become graphite with no barrier. At 350 °C rev-vdW-DF2 favours solid C after Ir(EtCp)(chd), by 0.67 eV an atom; and IrO2 after O3, by 0.95 eV an atom. The model keeps such atoms on top, for another dose to remove, so a real film may be less pure, or that solid. The precursor's carbon has no sink in the model's main runs, so any that stays shuts the face, and limits the growth by assumption. A lack of deposition by the precursor alone, or a window's upper end, is therefore no sign that it's stable. In the other limit, if its carbon can also become graphite with no barrier, which may be too easy, the precursor alone first goes on depositing at 350 °C in rev-vdW-DF2. Only bare C atoms and chains become graphite, so any other fragments can jam the face, and delay that by over 100 K. IrO2 or IrO3 leaves as fast as its vapour pressure in the model allows at 325 to 350 and 425 to 650 °C in rev-vdW-DF2; 500 to 650 °C in r²SCAN+rVV10; 325 to 650 °C in optB88-vdW. That rate is an upper bound, and the pressure can be several powers of ten off, so any etching, onset or end of growth there is unsure. Up to 400 °C the film is etched as IrO3 in only some functionals (400 °C in rev-vdW-DF2; 50 to 400 °C in RPBE), so that may be their error. At 50 °C that gas's vapour pressure is about 1e-21 Pa in rev-vdW-DF2, 1e-30 Pa in r²SCAN+rVV10, 1e-22 Pa in optB88-vdW and 1e2 Pa in RPBE. Near or below the simulated amounts of O*, DFT's layers rebuild the face or react, so their saturation is unsure, and a real face may go on reacting.", "rev-vdW-DF2": 100.0, "r²SCAN+rVV10": 125.0, "optB88-vdW": 100.0, "RPBE": 0.0}, {"member": "Ir(211)", "note": "In the model all sites are alike, and each fragment and top has the best place that was found, so on this face every site can act as the step's edge, and the terraces have no paths of their own. As the precursor lands, a ligand already lets go of much of its hold on the metal, so its binding includes that, and its first barriers aren't those of the whole molecule. Whether a search finds such a form is partly chance, and can make similar precursors' binding differ by over 2 eV. The precursor's carbon has no sink in the model's main runs, so any that stays shuts the face, and limits the growth by assumption. A lack of deposition by the precursor alone, or a window's upper end, is therefore no sign that it's stable. In the other limit, if its carbon can also become graphite with no barrier, which may be too easy, the precursor alone first goes on depositing at 50 °C in rev-vdW-DF2. Only bare C atoms and chains become graphite, so any other fragments can jam the face, and delay that by over 100 K. IrO2 or IrO3 leaves as fast as its vapour pressure in the model allows at 325 and 400 to 650 °C in rev-vdW-DF2; 500 to 650 °C in r²SCAN+rVV10; 325 to 650 °C in optB88-vdW; 75 °C in RPBE. That rate is an upper bound, and the pressure can be several powers of ten off, so any etching, onset or end of growth there is unsure. At 200 °C in optB88-vdW the cycles don't settle, but swing, and their mean is given. Such swings need the model's uniform layer, and may not be real. Up to 400 °C the film is etched as IrO3 in only some functionals (400 °C in rev-vdW-DF2; 400 °C in optB88-vdW; 50 to 400 °C in RPBE), so that may be their error. At 50 °C that gas's vapour pressure is about 1e-21 Pa in rev-vdW-DF2, 1e-30 Pa in r²SCAN+rVV10, 1e-22 Pa in optB88-vdW and 1e2 Pa in RPBE. In rev-vdW-DF2 at 50 to 100 and 175 to 475 °C the cycles leave over 1.5 units of adsorbed oxide on each nm². It's crowded by its footprint, a rough rule on which the growth can depend strongly. Near or below the simulated amounts of O*, DFT's layers rebuild the face or react, so their saturation is unsure, and a real face may go on reacting.", "rev-vdW-DF2": 0.0, "r²SCAN+rVV10": 25.0, "optB88-vdW": 0.0, "RPBE": 0.0}], "agreement": {"margin": 25.0, "all methods but RPBE": {"on_each_member's_sign": {"agree": 2, "disagree": 0, "too_close_to_tell": 1}, "on_each_pair's_order": {"agree": 3, "disagree": 0}}, "all methods": {"on_each_member's_sign": {"agree": 0, "disagree": 0, "too_close_to_tell": 3}, "on_each_pair's_order": {"agree": 0, "disagree": 0, "too_close_to_tell": 3}}, "r²SCAN+rVV10 against rev-vdW-DF2": {"on_each_member's_sign": {"agree": 2, "disagree": 0, "too_close_to_tell": 1}, "on_each_pair's_order": {"agree": 3, "disagree": 0}, "mean_difference": 8.33, "mean_absolute_difference_as_percent_of_the_mean_size": 20.0, "mean_absolute_difference_in_changes_between_members_as_percent_of_their_mean_size": 18.2}, "optB88-vdW against rev-vdW-DF2": {"on_each_member's_sign": {"agree": 2, "disagree": 0, "too_close_to_tell": 1}, "on_each_pair's_order": {"agree": 3, "disagree": 0}, "mean_difference": -8.33, "mean_absolute_difference_as_percent_of_the_mean_size": 6.7, "mean_absolute_difference_in_changes_between_members_as_percent_of_their_mean_size": 9.1}, "RPBE against rev-vdW-DF2": {"on_each_member's_sign": {"agree": 0, "disagree": 0, "too_close_to_tell": 3}, "on_each_pair's_order": {"agree": 0, "disagree": 0, "too_close_to_tell": 3}, "mean_difference": -125.0, "mean_absolute_difference_as_percent_of_the_mean_size": 100.0, "mean_absolute_difference_in_changes_between_members_as_percent_of_their_mean_size": 100.0}}}]}